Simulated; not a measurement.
{"material": "Fd-3m YNi₂(110) on F-43m ZnTe(110)", "family": "metals on semiconductors and insulators", "design": {"substrate": "ZnTe", "film": "YNi2", "fit": 1}, "method": "One abrupt interface between two stoichiometric slabs in vacuum, at 0 K, with the film strained to the substrate. Indices are on the axes of each space group's standard setting. Each crystal was relaxed beforehand in r²SCAN+rVV10 in VASP. The learned potential PET-MAD ranked its faces and endings, and with D3 chose the arrangement, and but for magnetic metals and some other magnets set the film's thinning and inner displacements and each slab's far face, which DFT holds as they are. r²SCAN+rVV10 in our DFT code (PAW, 480 eV, dipole correction) relaxed up to 6 Å on each side of the interface, and the same atoms of each slab alone, for up to three pairs of endings. The values are those of the pair with the highest work of separation less the cost of its two cuts, which is the potential's less what the bare slabs gain in DFT. Band edges are those of the unstrained bulk crystals in HSE06, plus any spin–orbit shift from r²SCAN in VASP, lined up by the atoms' potentials in each slab's middle, and followed to the interface along any field there.", "check_against_measurements": {"summary": "The barriers were compared with published measurements on 249 pairs, whatever face was measured and with a pair's two barriers related by its measured gap, and were 0.45 eV off for electrons and 0.53 for holes (root mean square), with the largest misses on wide gaps. Their differences between two substrates under one metal beat predicting none, though for electrons only narrowly without the gaps of over 5 eV, but those between two metals on one substrate didn't: they were 0.44 eV off against 0.38, though 70% of those measured at 0.2 eV or more had the right sign. The works were compared with those of 62 pairs, mostly from liquid drops on ceramics or glass and then raised by 28% (the median by which the solid metals' calculated surface energies exceed their liquids' measured surface tensions), and were 0.76 J/m² too high on average, most of all on nitrides, SiC and diamond, and their differences were worse than predicting none (1.04 against 0.54 J/m²). The dipole is unchecked. Where two metals' barriers were calculated to differ by 0.65 eV or more, the measured difference was typically a third of that, so a ranking of metals is the calculation's, and may not hold in real contacts. The 25 electron barriers that were calculated at 0.6 eV or less, with 1.5 eV or more for holes, were 0.5 eV too low on average. About a fifth of the library was added after this comparison: most of its magnets, ordered alloys and semimetals, every crystal of over 24 atoms, and those with Pr, Nd or a noble gas. Eleven electron barriers with those metals, seven of them Cr's, were then 0.77 eV off, or 0.43 without Cr on BN, which was 2.2 eV too low. Three more were stopped unfinished.", "properties": {"electron barrier": {"bar": "missed, with an error in a change of substrate of 0.63 eV, against a bar of 0.40 and 1.31 for predicting no change", "least_change_taken_as_resolved": "0.65 eV"}, "hole barrier": {"bar": "missed, with an error in a change of substrate of 0.80 eV, against a bar of 0.40 and 1.71 for predicting no change", "least_change_taken_as_resolved": "0.8 eV"}}, "failed": {"a barrier's change between two metals on one substrate": "an error of 0.44 eV, against a bar of 0.40 and 0.38 for predicting no change", "work of separation": "an error in a change of 1.04 J/m², against a bar of 0.45 and 0.54 for predicting no change"}}, "known_limit": "Against measurements of liquid metals on crystals with a gap, this method's works of separation did worse than predicting no change. They are those of ideal, clean faces, and can be many times the measured ones, above all on diamond, SiC and nitrides. Our DFT code often warns that a k-mesh, which is shifted off Γ, lacks the crystal's symmetry. For 107 bulk crystals with that warning, the HSE06 gaps were within 0.1 eV of VASP's. Its effect on the slabs is untested.", "warnings": ["Nothing tests how far the two crystals would react in time, or whether this interface could be grown. Other faces, endings or oxygen contents can give very different values."], "caution": "Some of these results are doubtful; see the notes after them.", "substrate": {"formula": "ZnTe", "space_group": "F-43m", "lattice_lengths_A": [6.085, 6.085, 6.085], "face": "(110)", "cells_in_the_ending": 1, "outer_planes_before_relaxing": "ZnTe, ZnTe at 2.2 Å", "on_the_relaxed_bare_face": "each element's outermost atom lies at a depth of 0.0 Å for Te and 0.7 Å for Zn", "hse06_gap_eV": 2.03, "r2scan_rvv10_gap_without_spin_orbit_coupling_eV": 1.83, "spin_orbit_coupling_included": true, "bare_ionisation_energy_eV": 5.37, "bare_electron_affinity_eV": 3.34}, "film": {"formula": "YNi2", "space_group": "Fd-3m", "lattice_lengths_A": [7.101, 7.101, 7.101], "face": "(110)", "cells_in_the_ending": 1, "outer_planes_before_relaxing": "Ni₂, Y₂Ni₂ at 1.3 Å, Ni₂ at 2.5 Å", "on_the_relaxed_bare_face": "each element's outermost atom lies at a depth of 0.0 Å for Ni and 0.7 Å for Y", "note": "The lattice lengths are the unstrained crystal's, and the bare levels the strained film's.", "bare_work_function_eV": 4.08}, "fit": "3 cells of YNi₂(110) on 4 of ZnTe(110), with [1-1-2] along [1-10], in 104.7 Å² and 162 atoms; the film is strained by −1.1% and −1.1% in the plane and +1.0% along its normal", "values": {"electron_barrier_eV": 0.96, "hole_barrier_eV": 1.07, "work_of_separation_J_per_m2": 2.07, "shortest_distance_across_A": 2.29, "interface_dipole_eV": -0.22}, "standard_errors": {}, "definitions": {"electron_barrier_eV": "The substrate's conduction edge less the Fermi level.", "hole_barrier_eV": "The Fermi level less the substrate's valence edge.", "work_of_separation_J_per_m2": "The energy to part the interface into two relaxed slabs, with the film still strained.", "shortest_distance_across_A": "The shortest distance between an atom of the substrate and one of the film.", "interface_dipole_eV": "How far joining raises the film's levels against the substrate's, from where a common vacuum level puts them."}, "search": ["the learned potential PET-MAD, with D3's dispersion, relaxed 32 placings of 3 pairs of endings, and has a work of separation of 2.21 J/m² for this one", "ZnTe ends, before relaxing and in one cell of its face, in ZnTe, ZnTe at 2.2 Å", "YNi₂ ends, before relaxing and in one cell of its face, in Ni₂, Y₂Ni₂ at 1.3 Å, Ni₂ at 2.5 Å"], "other_endings": ["in the same DFT with YNi₂ ending in Ni, Y₂Ni₂ at 1.3 Å, Ni₂ at 2.5 Å (the cut goes through a plane of Ni₂, and leaves it partly filled, with Ni), which ranks 0.34 J/m² behind: electron barrier 0.81 eV, hole barrier 1.23 eV, dipole −0.39 eV and work of separation 1.70 J/m², with a bare work function of 3.76 eV for YNi₂ and Ni–Zn nearest across (its joined cell's furthest atom, of Y, moved 2.64 Å; less sure, for a rearranged joined cell and the start of a reaction or of mixing)", "in the same DFT with YNi₂ ending in Y₂Ni₂, Ni₂ at 1.3 Å, Y₂Ni₂ at 2.5 Å, which ranks 0.71 J/m² behind: electron barrier 0.90 eV, hole barrier 1.13 eV, dipole −1.27 eV and work of separation 1.37 J/m², with a bare work function of 2.97 eV for YNi₂ and Ni–Zn nearest across (its joined cell's furthest atom, of Y, moved 2.48 Å; less sure, for a rearranged joined cell, a rearranged bare slab and the start of a reaction or of mixing)"], "bonding": "shortest distance across 2.29 Å (Ni–Zn, the film's atom first); contacts within 1.17 times their covalent radii and 0.7 Å of both atoms' shortest: Ni–Zn 10.5 per nm² at 2.29–2.87 Å, Ni–Te 9.5 per nm² at 2.53–2.91 Å, Y–Te 6.7 per nm² at 3.00–3.39 Å, Y–Zn 4.8 per nm² at 3.01–3.38 Å", "structure": {"cell_A": [[8.606, 0.0, 0.0], [0.0, 12.171, 0.0], [0.0, 0.0, 44.8]], "symbols": "Zn Te Zn Te Zn Te Zn Te Zn Te Zn Te Zn Te Zn Te Zn Te Zn Te Zn Te Zn Te Zn Te Zn Te Zn Te Zn Te Zn Te Zn Te Zn Te Zn Te Zn Te Zn Te Zn Te Zn Te Zn Te Zn Te Zn Te Zn Te Zn Te Zn Te Zn Te Zn Te Zn Te Zn Te Zn Te Zn Te Y Y Ni Ni Ni Ni Y Y Ni Ni Ni Ni Y Y Ni Ni Ni Ni Y Y Ni Ni Ni Ni Y Y Ni Ni Ni Ni Y Y Ni Ni Ni Ni Y Y Ni Ni Ni Ni Y Y Ni Ni Ni Ni Y Y Ni Ni Ni Ni Y Y Ni Ni Ni Ni Y Y Ni Ni Ni Ni Y Y Ni Ni Ni Ni Y Y Ni Ni Ni Ni Y Y Ni Ni Ni Ni Y Y Ni Ni Ni Ni", "substrate_atoms": 72, "positions_from_the_learned_potential_A": [[8.6, 11.7, 7.95], [2.15, 4.4, 7.22], [2.15, 3.06, 9.48], [8.6, 1.53, 9.59], [0.0, 6.07, 11.73], [2.15, 4.55, 11.69], [2.15, 3.04, 13.86], [0.0, 1.52, 13.86], [0.0, 0.0, 16.01], [2.15, 4.56, 16.01], [2.15, 3.04, 18.16], [0.0, 1.52, 18.16], [0.04, 0.06, 20.35], [2.13, 4.63, 20.29], [2.16, 3.07, 22.36], [0.09, 1.47, 22.59], [0.57, 1.1, 25.34], [2.71, 4.18, 24.75], [8.6, 5.62, 7.95], [2.15, 10.49, 7.22], [2.15, 9.14, 9.48], [8.6, 7.61, 9.59], [0.0, 12.16, 11.73], [2.15, 10.63, 11.69], [2.15, 9.13, 13.86], [0.0, 7.61, 13.86], [0.0, 6.09, 16.01], [2.15, 10.65, 16.01], [2.15, 9.13, 18.16], [0.0, 7.61, 18.16], [8.54, 6.06, 20.26], [2.16, 10.65, 20.3], [2.18, 8.99, 22.29], [8.52, 7.64, 22.44], [0.49, 6.04, 24.48], [2.16, 10.25, 24.64], [4.3, 11.7, 7.95], [6.45, 4.4, 7.22], [6.45, 3.06, 9.48], [4.3, 1.53, 9.59], [4.3, 6.07, 11.73], [6.45, 4.55, 11.69], [6.45, 3.04, 13.86], [4.3, 1.52, 13.86], [4.3, 0.0, 16.01], [6.45, 4.56, 16.01], [6.45, 3.04, 18.16], [4.3, 1.52, 18.16], [4.32, 12.13, 20.24], [6.43, 4.53, 20.33], [6.51, 2.9, 22.39], [4.3, 1.49, 22.35], [3.33, 0.61, 24.62], [6.84, 4.34, 24.65], [4.3, 5.62, 7.95], [6.45, 10.49, 7.22], [6.45, 9.14, 9.48], [4.3, 7.61, 9.59], [4.3, 12.16, 11.73], [6.45, 10.63, 11.69], [6.45, 9.13, 13.86], [4.3, 7.61, 13.86], [4.3, 6.09, 16.01], [6.45, 10.65, 16.01], [6.45, 9.13, 18.16], [4.3, 7.61, 18.16], [4.31, 6.1, 20.31], [6.5, 10.69, 20.27], [6.29, 9.27, 22.42], [4.33, 7.53, 22.57], [3.92, 7.2, 25.3], [6.46, 10.95, 24.52], [5.38, 0.47, 37.57], [5.0, 3.78, 37.58], [0.89, 2.12, 37.15], [8.06, 0.09, 37.15], [7.26, 2.19, 36.25], [0.26, 10.18, 36.25], [0.92, 0.58, 34.87], [6.6, 11.78, 34.86], [5.19, 2.12, 35.0], [6.63, 4.15, 34.99], [0.19, 10.23, 33.66], [7.33, 2.14, 33.66], [5.2, 0.6, 32.4], [2.32, 11.77, 32.4], [0.89, 2.13, 32.4], [8.06, 0.09, 32.4], [7.32, 2.11, 31.18], [0.15, 10.24, 31.14], [0.86, 0.59, 29.89], [6.54, 11.68, 29.81], [5.17, 2.11, 29.9], [6.62, 4.14, 29.92], [0.22, 10.34, 28.59], [7.24, 2.18, 28.71], [5.44, 0.55, 26.88], [4.98, 3.72, 27.06], [0.83, 2.18, 27.6], [8.05, 0.23, 27.45], [7.4, 2.47, 26.36], [0.06, 10.51, 26.09], [8.25, 4.53, 37.57], [7.87, 7.84, 37.58], [3.76, 6.18, 37.15], [2.32, 4.15, 37.15], [1.52, 6.24, 36.25], [3.13, 2.06, 36.25], [3.79, 4.64, 34.87], [0.86, 3.66, 34.86], [8.06, 6.18, 35.0], [0.89, 8.21, 34.99], [3.06, 2.11, 33.66], [1.59, 6.2, 33.66], [8.07, 4.66, 32.4], [5.18, 3.65, 32.4], [3.76, 6.18, 32.4], [2.32, 4.15, 32.4], [1.64, 6.19, 31.21], [3.04, 2.11, 31.18], [3.8, 4.64, 29.91], [0.86, 3.65, 29.9], [8.12, 6.12, 29.99], [1.0, 8.22, 29.97], [3.08, 2.06, 28.71], [1.66, 6.21, 28.78], [8.2, 5.05, 27.31], [7.19, 8.21, 25.47], [3.8, 6.2, 27.6], [2.3, 4.12, 27.62], [1.91, 6.03, 26.29], [2.8, 2.16, 26.3], [2.51, 8.59, 37.57], [2.14, 11.9, 37.58], [6.62, 10.23, 37.15], [5.19, 8.2, 37.15], [4.39, 10.3, 36.25], [6.0, 6.12, 36.25], [6.65, 8.7, 34.87], [3.73, 7.72, 34.86], [2.32, 10.24, 35.0], [3.76, 0.1, 34.99], [5.93, 6.17, 33.66], [4.46, 10.25, 33.66], [2.33, 8.71, 32.4], [8.05, 7.71, 32.4], [6.63, 10.24, 32.4], [5.19, 8.21, 32.4], [4.49, 10.22, 31.15], [5.93, 6.2, 31.18], [7.01, 8.49, 29.3], [3.88, 7.81, 29.85], [2.33, 10.25, 29.86], [3.76, 0.08, 29.9], [5.94, 6.1, 28.71], [4.44, 10.25, 28.57], [1.92, 8.54, 27.23], [2.35, 11.78, 27.3], [6.59, 10.28, 27.29], [5.11, 8.18, 27.34], [4.39, 10.1, 26.09], [5.87, 6.12, 26.31]], "relaxed_positions_A": [[8.6, 11.7, 7.95], [2.15, 4.4, 7.22], [2.15, 3.06, 9.48], [8.6, 1.53, 9.59], [0.0, 6.07, 11.73], [2.15, 4.55, 11.69], [2.15, 3.04, 13.86], [0.0, 1.52, 13.86], [0.0, 0.0, 16.01], [2.15, 4.56, 16.01], [2.15, 3.04, 18.16], [0.0, 1.52, 18.16], [0.03, 0.05, 20.37], [2.12, 4.62, 20.29], [2.12, 3.05, 22.37], [0.05, 1.46, 22.59], [0.64, 1.08, 25.34], [2.68, 4.17, 24.74], [8.6, 5.62, 7.95], [2.15, 10.49, 7.22], [2.15, 9.14, 9.48], [8.6, 7.61, 9.59], [0.0, 12.16, 11.73], [2.15, 10.63, 11.69], [2.15, 9.13, 13.86], [0.0, 7.61, 13.86], [0.0, 6.09, 16.01], [2.15, 10.65, 16.01], [2.15, 9.13, 18.16], [0.0, 7.61, 18.16], [8.53, 6.05, 20.27], [2.15, 10.64, 20.3], [2.2, 8.97, 22.3], [8.53, 7.61, 22.44], [0.51, 6.04, 24.51], [2.17, 10.25, 24.65], [4.3, 11.7, 7.95], [6.45, 4.4, 7.22], [6.45, 3.06, 9.48], [4.3, 1.53, 9.59], [4.3, 6.07, 11.73], [6.45, 4.55, 11.69], [6.45, 3.04, 13.86], [4.3, 1.52, 13.86], [4.3, 0.0, 16.01], [6.45, 4.56, 16.01], [6.45, 3.04, 18.16], [4.3, 1.52, 18.16], [4.31, 12.12, 20.27], [6.42, 4.52, 20.33], [6.47, 2.89, 22.41], [4.26, 1.47, 22.38], [3.38, 0.55, 24.68], [6.83, 4.36, 24.67], [4.3, 5.62, 7.95], [6.45, 10.49, 7.22], [6.45, 9.14, 9.48], [4.3, 7.61, 9.59], [4.3, 12.16, 11.73], [6.45, 10.63, 11.69], [6.45, 9.13, 13.86], [4.3, 7.61, 13.86], [4.3, 6.09, 16.01], [6.45, 10.65, 16.01], [6.45, 9.13, 18.16], [4.3, 7.61, 18.16], [4.31, 6.09, 20.32], [6.49, 10.68, 20.27], [6.29, 9.26, 22.43], [4.34, 7.51, 22.56], [3.92, 7.28, 25.31], [6.46, 10.95, 24.53], [5.39, 0.49, 37.61], [5.01, 3.8, 37.62], [0.89, 2.13, 37.19], [8.06, 0.1, 37.19], [7.26, 2.2, 36.28], [0.26, 10.19, 36.29], [0.92, 0.6, 34.9], [6.6, 11.79, 34.9], [5.19, 2.14, 35.03], [6.63, 4.16, 35.03], [0.19, 10.24, 33.7], [7.33, 2.15, 33.7], [5.2, 0.61, 32.44], [2.32, 11.78, 32.44], [0.89, 2.14, 32.44], [8.06, 0.11, 32.44], [7.32, 2.13, 31.2], [0.16, 10.24, 31.16], [0.85, 0.59, 29.94], [6.53, 11.67, 29.84], [5.18, 2.11, 29.92], [6.62, 4.15, 29.95], [0.2, 10.35, 28.6], [7.24, 2.19, 28.73], [5.41, 0.54, 26.96], [5.0, 3.72, 27.08], [0.83, 2.19, 27.61], [8.05, 0.26, 27.45], [7.41, 2.45, 26.36], [0.07, 10.54, 26.09], [8.25, 4.54, 37.61], [7.88, 7.85, 37.62], [3.76, 6.19, 37.19], [2.32, 4.16, 37.19], [1.52, 6.26, 36.28], [3.13, 2.08, 36.29], [3.79, 4.65, 34.9], [0.87, 3.68, 34.9], [8.06, 6.19, 35.03], [0.89, 8.22, 35.03], [3.06, 2.12, 33.7], [1.59, 6.21, 33.7], [8.07, 4.67, 32.44], [5.19, 3.67, 32.44], [3.76, 6.19, 32.44], [2.33, 4.16, 32.44], [1.65, 6.21, 31.23], [3.04, 2.11, 31.2], [3.8, 4.65, 29.92], [0.87, 3.65, 29.93], [8.13, 6.13, 30.01], [1.0, 8.22, 29.98], [3.08, 2.07, 28.73], [1.68, 6.22, 28.79], [8.22, 5.05, 27.32], [7.21, 8.22, 25.51], [3.83, 6.22, 27.59], [2.31, 4.13, 27.64], [1.95, 6.04, 26.29], [2.8, 2.18, 26.3], [2.52, 8.6, 37.61], [2.14, 11.91, 37.62], [6.63, 10.25, 37.19], [5.19, 8.22, 37.19], [4.39, 10.31, 36.28], [6.0, 6.13, 36.29], [6.66, 8.71, 34.9], [3.74, 7.73, 34.9], [2.32, 10.25, 35.03], [3.76, 0.11, 35.03], [5.93, 6.18, 33.7], [4.46, 10.27, 33.7], [2.33, 8.73, 32.44], [8.06, 7.72, 32.44], [6.63, 10.25, 32.44], [5.2, 8.22, 32.44], [4.48, 10.24, 31.18], [5.94, 6.2, 31.2], [7.0, 8.5, 29.35], [3.88, 7.82, 29.88], [2.33, 10.26, 29.88], [3.77, 0.1, 29.91], [5.97, 6.1, 28.73], [4.45, 10.24, 28.59], [1.93, 8.55, 27.25], [2.36, 11.8, 27.35], [6.6, 10.3, 27.31], [5.11, 8.2, 27.34], [4.39, 10.14, 26.07], [5.88, 6.16, 26.31]], "largest_force_eV_per_A": 0.017}, "notes_on_the_results": {"warnings": ["The joined cell has rearranged, moving an atom of Zn in ZnTe by 1.5 Å and an atom of Y in YNi₂ by 2.1 Å, and another search could end elsewhere.", "The crystals have begun to react or mix, and the values include that. These atoms have lost at least half of their shortest bonds to their own crystal, and are bonded to the other: 1 Zn of ZnTe (from Te to Ni), 1 Te of ZnTe (from Zn to Ni) and 1 Y of YNi₂ (from Ni to Te)."]}, "run_times": ["structure search with the learned potential PET-MAD and D3 (162 atoms): 355 s on 16 vCPUs (Intel Xeon).", "r²SCAN+rVV10 potentials and edges of a bulk crystal in our DFT code (2 atoms): 4 s on 16 vCPUs (AMD EPYC).", "HSE06 band edges of a bulk crystal in our DFT code (2 atoms): 26 s on 16 vCPUs (Intel Xeon).", "r²SCAN+rVV10 relaxation of a slab in our DFT code, 7 runs (72 to 162 atoms): 57 to 693 s each on 16 vCPUs (AMD EPYC, Intel Xeon).", "r²SCAN+rVV10 single point of a slab in our DFT code, 3 runs (162 atoms): 282 to 475 s each on 60 vCPUs (AMD EPYC, Intel Xeon).", "r²SCAN+rVV10 single point of a slab in our DFT code, 4 runs (72 to 90 atoms): 144 to 215 s each on 16 vCPUs (AMD EPYC, Intel Xeon)."]}